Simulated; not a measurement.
{"formula": "BaAu2F12", "space_group": "P-4m2", "property": "infrared spectrum", "method": {"name": "r²SCAN+rVV10, from the harmonic vibrations at Γ and the Born charges, with the response to a field in r²SCAN", "program": "dft", "known_error": "In our tests of r²SCAN on 200 measured infrared and Raman lines of 41 crystals, half of the frequencies were within 1.6% and nine in ten within 7%, soft ones worst, but no intensity was compared with a measurement."}, "notes": ["By symmetry, the optical modes are 6A1 + 3B1, seen in Raman spectra alone; 6B2 + 12E, seen in both Raman and infrared spectra; and 3A2, seen in neither.", "Only a few kinds of bond are examined in naming a mode's motion, so it may also stretch others.", "The lines are at their harmonic, transverse frequencies. Stability away from Γ wasn't calculated. Intensities are areas, averaged over directions and for a mole of the formula as it's written. A relative one has the largest as 100, and is null where symmetry forbids the line. Brackets give the direction of the field that is absorbed. Only the main shares of the kinetic energy are given.", "The values leave out spin–orbit coupling.", "The remaining notes are on the crystal's structure and ground state.", "In our tests on compounds of Rh, Ir, Pd, Pt or Au with oxygen or a halogen, the gap in r²SCAN+rVV10 was typically 30 to 50% narrower than HSE06's, which may itself be too wide."], "caution": "Some of these results are doubtful; see the notes after them.", "structure": {"cell": {"a": 6.223, "c": 6.505}, "sites": [["Ba", "1a", 0, 0, 0], ["Au", "2g", 0, 0.5, 0.2818], ["F", "2g", 0, 0.5, 0.5722], ["F", "2g", 0, 0.5, 0.9858], ["F", "8l", 0.2075, 0.2735, 0.2735]], "relaxed_in": "r²SCAN+rVV10", "starting_structure": "a guess, made by putting other elements into another crystal's structure, and relaxing or resizing it with learned potentials"}, "values": {"infrared_active_lines": 18, "strongest_line_cm-1": 630, "its_intensity_km_per_mol": 630, "total_intensity_km_per_mol": 1621, "highest_polar_longitudinal_frequency_cm-1": 672, "lines": [{"frequency_cm-1": 28, "symmetry": "E (⊥ c)", "relative_intensity": 4, "raman_active": true, "kinetic_energy": "F 76%, Ba 16%", "motion": "turns AuF₆ groups"}, {"frequency_cm-1": 54, "symmetry": "E (⊥ c)", "relative_intensity": 2, "raman_active": true, "kinetic_energy": "Au 46%, F 35%, Ba 19%", "motion": "shifts AuF₆ groups"}, {"frequency_cm-1": 60, "symmetry": "A1", "relative_intensity": null, "raman_active": true, "kinetic_energy": "Au 68%, F 32%", "motion": "shifts AuF₆ groups"}, {"frequency_cm-1": 86, "symmetry": "A2", "relative_intensity": null, "raman_active": false, "kinetic_energy": "F 100%", "motion": "turns AuF₆ groups"}, {"frequency_cm-1": 86, "symmetry": "E (⊥ c)", "relative_intensity": 0, "raman_active": true, "kinetic_energy": "F 88%", "motion": "turns AuF₆ groups"}, {"frequency_cm-1": 95, "symmetry": "B1", "relative_intensity": null, "raman_active": true, "kinetic_energy": "F 100%", "motion": "turns AuF₆ groups"}, {"frequency_cm-1": 102, "symmetry": "B2 (∥ c)", "relative_intensity": 7, "raman_active": true, "kinetic_energy": "Ba 79%"}, {"frequency_cm-1": 112, "symmetry": "E (⊥ c)", "relative_intensity": 14, "raman_active": true, "kinetic_energy": "F 42%, Ba 40%, Au 18%"}, {"frequency_cm-1": 194, "symmetry": "E (⊥ c)", "relative_intensity": 0, "raman_active": true, "kinetic_energy": "F 100%", "motion": "bends AuF₆ groups"}, {"frequency_cm-1": 216, "symmetry": "E (⊥ c)", "relative_intensity": 2, "raman_active": true, "kinetic_energy": "F 100%", "motion": "bends AuF₆ groups"}, {"frequency_cm-1": 227, "symmetry": "B2 (∥ c)", "relative_intensity": 0, "raman_active": true, "kinetic_energy": "F 95%", "motion": "bends AuF₆ groups"}, {"frequency_cm-1": 237, "symmetry": "E (⊥ c)", "relative_intensity": 0, "raman_active": true, "kinetic_energy": "F 99%", "motion": "bends AuF₆ groups"}, {"frequency_cm-1": 238, "symmetry": "A1", "relative_intensity": null, "raman_active": true, "kinetic_energy": "F 96%", "motion": "bends AuF₆ groups"}, {"frequency_cm-1": 241, "symmetry": "A2", "relative_intensity": null, "raman_active": false, "kinetic_energy": "F 100%", "motion": "bends AuF₆ groups"}, {"frequency_cm-1": 249, "symmetry": "E (⊥ c)", "relative_intensity": 0, "raman_active": true, "kinetic_energy": "F 96%", "motion": "bends AuF₆ groups"}, {"frequency_cm-1": 257, "symmetry": "B1", "relative_intensity": null, "raman_active": true, "kinetic_energy": "F 100%", "motion": "bends AuF₆ groups"}, {"frequency_cm-1": 266, "symmetry": "E (⊥ c)", "relative_intensity": 3, "raman_active": true, "kinetic_energy": "F 85%, Au 15%", "motion": "bends AuF₆ groups"}, {"frequency_cm-1": 279, "symmetry": "B2 (∥ c)", "relative_intensity": 7, "raman_active": true, "kinetic_energy": "F 86%", "motion": "bends AuF₆ groups"}, {"frequency_cm-1": 299, "symmetry": "A1", "relative_intensity": null, "raman_active": true, "kinetic_energy": "F 90%", "motion": "bends AuF₆ groups"}, {"frequency_cm-1": 299, "symmetry": "E (⊥ c)", "relative_intensity": 20, "raman_active": true, "kinetic_energy": "F 85%, Au 15%", "motion": "bends AuF₆ groups"}, {"frequency_cm-1": 586, "symmetry": "A1", "relative_intensity": null, "raman_active": true, "kinetic_energy": "F 99%", "motion": "stretches Au–F antisymmetrically"}, {"frequency_cm-1": 588, "symmetry": "A2", "relative_intensity": null, "raman_active": false, "kinetic_energy": "F 100%", "motion": "stretches Au–F antisymmetrically"}, {"frequency_cm-1": 588, "symmetry": "B1", "relative_intensity": null, "raman_active": true, "kinetic_energy": "F 100%", "motion": "stretches Au–F antisymmetrically"}, {"frequency_cm-1": 589, "symmetry": "B2 (∥ c)", "relative_intensity": 8, "raman_active": true, "kinetic_energy": "F 99%", "motion": "stretches Au–F symmetrically"}, {"frequency_cm-1": 592, "symmetry": "B2 (∥ c)", "relative_intensity": 10, "raman_active": true, "kinetic_energy": "F 98%", "motion": "stretches Au–F antisymmetrically"}, {"frequency_cm-1": 595, "symmetry": "A1", "relative_intensity": null, "raman_active": true, "kinetic_energy": "F 99%", "motion": "stretches Au–F symmetrically"}, {"frequency_cm-1": 630, "symmetry": "E (⊥ c)", "relative_intensity": 100, "raman_active": true, "kinetic_energy": "F 83%, Au 17%", "motion": "stretches Au–F antisymmetrically"}, {"frequency_cm-1": 639, "symmetry": "E (⊥ c)", "relative_intensity": 23, "raman_active": true, "kinetic_energy": "F 82%, Au 18%", "motion": "stretches Au–F antisymmetrically"}, {"frequency_cm-1": 646, "symmetry": "A1", "relative_intensity": null, "raman_active": true, "kinetic_energy": "F 85%, Au 15%", "motion": "stretches Au–F antisymmetrically"}, {"frequency_cm-1": 648, "symmetry": "B2 (∥ c)", "relative_intensity": 56, "raman_active": true, "kinetic_energy": "F 85%, Au 15%", "motion": "stretches Au–F antisymmetrically"}]}, "ground_state": {"method": "r²SCAN+rVV10", "program": "dft", "energy_above_hull_meV_per_atom": 20, "magnetic_order": "none"}, "notes_on_the_results": {"notes": ["The Born charges, as means over directions and each element's atoms, are 2.61 for Ba, 2.76 for Au and −0.68 for F. A line's dipole needn't follow from the mean Born charges, since their principal values run from −1.42 to −0.23 for F.", "The polar mode at 28 cm⁻¹ is so soft that a small error in the forces would move it far.", "The stiffness against its softest strain is too small, or too uncertain, to tell whether the structure is mechanically stable.", "The remaining notes are on the crystal's structure and ground state.", "The crystal lies 20 meV per atom above another structure of this formula, one built by analogy with a form of BaSb₂F₁₂, in space group P1."]}, "run_times": {"this_property": ["r²SCAN+rVV10 finite-difference Γ-point phonons with their ground state (15 atoms, 54 k-points): 27 s on 16 vCPUs (AMD EPYC).", "r²SCAN DFPT permittivity and Born charges with their ground state (15 atoms, 54 k-points, further k-points of its own for the field's response): 29 s on 16 vCPUs (AMD EPYC).", "Together these used 15 vCPU-minutes."]}}